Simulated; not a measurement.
{"formula": "RbPb2Cl5", "space_group": "P2_1/c", "property": "relaxed structure and ground state", "method": {"name": "r²SCAN+rVV10", "program": "dft", "spin_orbit_shift_from": {"band gap": "r²SCAN+rVV10+SOC", "formation energy": "r²SCAN+rVV10+SOC"}, "in_general": "The crystal is relaxed with density functional theory in a plane-wave PAW code, using r²SCAN+rVV10, with spin. That is r²SCAN, a meta-GGA functional, with the nonlocal rVV10 term for dispersion forces. DFT starts from a learned potential's guess (PET-MAD or PET-OMat) where that lies near the starting structure, and from the starting structure too where the guess goes far. A few collinear magnetic orders are tried wherever a moment survives, and the relaxation keeps the starting symmetry unless such an order lowers it. All this is at 0 K, for perfectly ordered crystals, without zero-point energy, spin–orbit coupling or a Hubbard U.", "caveats": ["The edges weren't searched for, so the gap with spin–orbit coupling may be narrower."]}, "values": {"volume_Å3_per_atom": 27.69, "density_g_per_cm3": 5.08, "formation_energy_eV_per_atom": -1.698, "cohesive_energy_eV_per_atom": 3.4, "band_gap_eV": 4.02, "least_direct_gap_eV": 4.16, "formation_energy_with_spin_orbit_eV_per_atom": -1.618, "band_gap_with_spin_orbit_eV": 3.42, "magnetic_order": "none"}, "structure": {"cell": {"a": 8.969, "b": 7.933, "c": 12.452, "beta": 90.12}, "sites": [["Rb", "4e", 0.0097, 0.0602, 0.3322], ["Pb", "4e", 0.2485, 0.566, 0.4935], ["Pb", "4e", 0.4941, -0.0138, 0.6748], ["Cl", "4e", 0.0414, 0.1808, 0.0753], ["Cl", "4e", 0.2768, 0.152, 0.8102], ["Cl", "4e", 0.2712, 0.6859, 0.7212], ["Cl", "4e", 0.2825, 0.5418, 0.9985], ["Cl", "4e", 0.4569, 0.1676, 0.0966]], "relaxed_in": "r²SCAN+rVV10", "starting_structure": "a guess, made by putting other elements into another crystal's structure, and relaxing or resizing it with learned potentials", "before_relaxation": {"space_group": "P2_1/c", "cell": {"a": 9.014, "b": 8.106, "c": 12.666, "beta": 90.12}, "sites": [["Rb", "4e", 0.0114, 0.0579, 0.3317], ["Pb", "4e", 0.2475, 0.5637, 0.4949], ["Pb", "4e", 0.4895, 0.0015, 0.6751], ["Cl", "4e", 0.0392, 0.1801, 0.0738], ["Cl", "4e", 0.2688, 0.1462, 0.8108], ["Cl", "4e", 0.2717, 0.6862, 0.7178], ["Cl", "4e", 0.2874, 0.5456, 0.9974], ["Cl", "4e", 0.4582, 0.1634, 0.1008]]}}, "notes_on_the_results": {"notes": ["Relaxed RbPb₂Cl₅: space group P2_1/c, 32 atoms in the primitive cell, 27.69 Å³ per atom, 5.08 g/cm³", "Neighbours: Rb has 9 Cl at 3.25 to 3.67 Å. Pb1 has 7 Cl at 2.87 to 3.13 Å. Pb2 has 8 Cl at 2.90 to 3.36 Å. Cl1 has 2 Pb at 2.88 and 2.89 Å (105° apart) and 3 Rb (1 at 3.25, 1 at 3.35 and 1 at 3.67 Å). Cl2 has 3 Pb (1 at 2.87, 1 at 2.90 and 1 at 3.36 Å, the nearest two 104° apart) and 2 Rb at 3.32 and 3.54 Å. Cl3 has 3 Pb (1 at 2.93, 1 at 3.00 and 1 at 3.16 Å) and 2 Rb at 3.29 and 3.35 Å. Cl4 has 3 Pb (1 at 2.91, 1 at 2.98 and 1 at 3.13 Å) and 2 Rb at 3.30 and 3.37 Å. Cl5 has 4 Pb (2 at 2.93, 1 at 2.98 and 1 at 3.13 Å).", "Formation energy: −1.698 eV per atom, from bcc Rb (space group Im-3m), fcc Pb (space group Fm-3m) and Cl₂ molecules.", "Magnetism: no moments survive from a start with parallel spins.", "Band gap (r²SCAN+rVV10): 4.02 eV, indirect, from Γ to a point near k = (0.05, 0.42, 0.36). The least direct gap is 4.16 eV, at a point near k = (0.05, 0.24, 0.14). Here k is in the reciprocal axes of the conventional cell.", "Band gap in r²SCAN+rVV10, with spin–orbit coupling: 3.42 eV, against 4.02 eV without it. The edges weren't searched for, so the gap with it may be narrower. With it the least direct gap is 3.51 eV.", "In r²SCAN+rVV10 the coupling raises the formation energy by 0.080 eV per atom, to −1.618."]}, "run_times": {"this_calculation": ["The learned potential PET-MAD, first guess at the structure, which DFT may not use (32 atoms): 14 s on 4 vCPUs (AMD EPYC).", "r²SCAN+rVV10 single point (32 atoms, 12 k-points, spin-polarised): 25 s on 16 vCPUs (Intel Xeon).", "r²SCAN+rVV10 single point (32 atoms, 8 k-points): 30 s on 4 vCPUs (AMD EPYC).", "r²SCAN+rVV10 relaxation, 2 runs (32 atoms): 14 s (12 k-points, 6 steps) and 15 s (48 k-points, 2 steps) on 16 vCPUs (AMD EPYC).", "r²SCAN+rVV10 single point with band energies, 5 runs (32 atoms, 12 k-points): from 14 s (bands at 30 k-points) to 68 s (bands at 29 k-points) on 16 vCPUs, summing to 3.2 min.", "r²SCAN+rVV10+SOC single point with band energies (32 atoms, 8 k-points, bands at 16 k-points): 2.9 min on 16 vCPUs (Intel Xeon).", "Together these used 1.9 vCPU-hours."]}}